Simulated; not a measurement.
{"property": "segregation of a dopant, solute or vacancy to a planar fault", "host": "Si", "host_structure": "diamond-cubic", "fault": "extrinsic stacking fault on (1 1 1)", "guest": "interstitial Li, at a charge of +1", "series": ["Interstitials at the extrinsic stacking fault on (1 1 1) in diamond-cubic Si"], "definition": "A segregation energy is that of the cell with the guest at a site, less that with it at the reference, 13.0 Å from the fault's middle. A negative one means that the fault binds the guest. The cell has a uniform background of opposite charge, and no free carriers. The record is for this charge alone, which needn't be the stable one.", "method": "r²SCAN in VASP 6.6.1, with plane waves and PAW, in a fixed periodic cell of 240 sites, in which the faults lie 31 Å apart and the guest 13.3 Å from its images. The learned potential PET-MAD, which knows no charge, relaxed 17 starts, in the empty spheres and bonds near the fault and far from it. r²SCAN relaxed every atom from 11 starts, among them the potential's lowest forms, shaken and without symmetry. It took the PAW files Si and Li_sv, and our own optimiser moved the atoms. Any Bader charges are critic2's, on VASP's grid, and any moments are within the PAW spheres. The plane waves had a cutoff of 520 eV, with Gaussian smearing of 0.01 eV, and energies are taken to zero width. The k-mesh was 2×2×1, shifted off Γ. Each final structure was run with and without spin, unless it had closed shells and a gap of over 0.4 eV, and the lower state kept. HSE06 and PBEsol repeated the main sites as single points on r²SCAN's structures, at 520 and 520 eV. The structures were scaled by 0.999 for PBEsol, which brings the pure host to that functional's own volume. HSE06 began from r²SCAN's spin, at the one k-point (¼, ¼, ¼) and with a coarser grid for the orbitals, and its energies add r²SCAN's change from those to its own mesh and grid. There is no spin–orbit coupling, and no vibration or temperature. Neighbours are listed out to 2.87 Å, or to 1.22 times the nearest one's distance if that is more. The clean fault's and the perfect crystal's values are from smaller cells, with their own meshes and cutoffs. VASP's warning BRMIX is harmless where it comes from starting a charged cell with neutral atoms' densities.", "known_errors": "No segregation energy has been checked against a measurement. Wider or longer cells moved ten guests' energies by 0.003 eV (3%) on average, and at most by 0.019. A search with about three times the starts, and harder shakes, changed one of 32 cases drawn at random by over 0.01 eV: an interstitial H, by 0.08. None of those guests had a lone pair. Any checks and tests that are quoted were made in another program, our DFT code, on like cells. On 33 cases in semiconductors, the two programs' segregation energies differed on average by 0.005 eV (2%) in r²SCAN and 0.004 (2%) in HSE06, and at most by 0.04 of 1.5 eV.", "segregation_energy_on_the_lowest_site_found_in_or_beside_the_fault_eV": {"r2SCAN": -0.136, "HSE06": -0.122, "PBEsol": -0.143}, "agreement": "The methods agree on the sign. They span 0.021, or 16% of their mean size.", "sites": [{"height_ang": -0.39, "segregation_energy_eV": {"r2SCAN": -0.026, "HSE06": -0.024, "PBEsol": -0.026}, "r2SCAN": {"neighbours_ang": "1 Si at 2.432, 2 Si at 2.439, 1 Si at 2.443, 1 Si at 2.731, 4 Si at 2.740, 1 Si at 2.750", "bader_charge_e": 0.8, "gap_on_a_mesh_that_misses_the_band_edges_eV": 0.96}}, {"height_ang": -3.16, "segregation_energy_eV": {"r2SCAN": -0.136, "HSE06": -0.122, "PBEsol": -0.143}, "r2SCAN": {"neighbours_ang": "1 Si at 2.568, 2 Si at 2.575, 2 Si at 2.580, 1 Si at 2.583, 2 Si at 2.974, 3 Si at 2.982, 1 Si at 2.991", "bader_charge_e": 0.9, "gap_on_a_mesh_that_misses_the_band_edges_eV": 0.92}}, {"height_ang": -5.92, "segregation_energy_eV": {"r2SCAN": -0.015}, "r2SCAN": {"neighbours_ang": "3 Si at 2.436, 1 Si at 2.442, 2 Si at 2.734, 2 Si at 2.740, 1 Si at 2.745, 1 Si at 2.751", "bader_charge_e": 0.8, "gap_on_a_mesh_that_misses_the_band_edges_eV": 0.89}}, {"height_ang": -12.97, "role": "the reference", "stands_at_eV": 0.0, "r2SCAN": {"neighbours_ang": "4 Si at 2.438, 5 Si at 2.740, 1 Si at 2.744", "bader_charge_e": 0.8, "gap_on_a_mesh_that_misses_the_band_edges_eV": 0.82}}, {"height_ang": 15.33, "segregation_energy_eV": {"r2SCAN": 0.0}, "r2SCAN": {"neighbours_ang": "1 Si at 2.432, 2 Si at 2.438, 1 Si at 2.442, 1 Si at 2.730, 3 Si at 2.740, 1 Si at 2.744, 1 Si at 2.750", "bader_charge_e": 0.8, "gap_on_a_mesh_that_misses_the_band_edges_eV": 0.81}}], "clean_fault_r2SCAN": {"energy_mJ_per_m2": 42.3, "expansion_along_the_normal_ang": 0.036, "volume_for_each_site_ang3": 20.15}, "perfect_crystal_r2SCAN": {"space_group": "Fd-3m (227)", "unstrained_cell_to_which_the_indices_refer": {"a_ang": 5.44, "b_ang": 5.44, "c_ang": 5.44, "alpha": 90.0, "beta": 90.0, "gamma": 90.0}, "bulk_modulus_at_fixed_shape_and_sites_GPa": 98, "unstrained_gap_on_its_own_denser_mesh_eV": 0.78}, "structures_r2SCAN": {"about": "The atoms are those nearest the guest, in Å from it, with z along the fault's normal.", "cell_ang": [[11.54, -6.663, 0.0], [0.0, 13.325, 0.0], [0.0, 0.0, 31.444]], "at_a_height_of_-3.16_ang": ["Li 0.000 0.000 0.000", "Si -0.001 -2.269 -1.202", "Si -0.001 -2.269 1.214", "Si 1.970 1.147 -1.202", "Si -1.971 1.147 -1.201", "Si 1.969 1.147 1.213", "Si -1.971 1.146 1.213", "Si 1.928 -1.105 -1.975", "Si -1.930 -1.105 -1.974", "Si 1.928 -1.105 1.986", "Si -1.930 -1.105 1.986", "Si -0.001 2.237 -1.974", "Si -0.001 2.237 1.985"], "at_the_reference": ["Li 0.000 0.000 0.000", "Si 1.988 1.147 -0.814", "Si -1.991 1.146 -0.813", "Si -0.002 -0.002 2.439", "Si -0.002 -2.299 -0.813", "Si 1.935 1.117 1.581", "Si -0.002 2.234 -1.587", "Si -1.939 1.116 1.581", "Si 1.934 -1.120 -1.587", "Si -0.002 -2.239 1.582", "Si -1.938 -1.120 -1.587"]}, "run_times": ["r²SCAN relaxation of the perfect crystal, in VASP (2 atoms): 40 s on 16 vCPUs (AMD EPYC).", "r²SCAN relaxation of a fault, with single points of it and of the perfect crystal, in VASP (20 atoms): 206 s on 32 vCPUs (AMD EPYC).", "a search of a guest's sites and forms on the learned potential PET-MAD (240 atoms): 184 s on 16 vCPUs (AMD EPYC).", "r²SCAN runs of the wide cell without a guest, in VASP, 2 runs (240 atoms): 1,449 to 2,368 s each on 32 vCPUs (AMD EPYC).", "r²SCAN relaxation and single point of a guest at one site, in VASP, 11 runs (241 atoms): 5,267 to 16,503 s each on 32 vCPUs (AMD EPYC, Intel Xeon).", "HSE06 single points on r²SCAN's structures, in VASP, 3 runs (241 atoms): 2,643 to 5,191 s each on 32 vCPUs (AMD EPYC).", "PBEsol search for the perfect crystal's volume, in VASP (2 atoms): 10 s on 16 vCPUs (Intel Xeon).", "PBEsol single points on r²SCAN's structures, in VASP, 3 runs (241 atoms): 550 to 622 s each on 32 vCPUs (AMD EPYC, Intel Xeon)."]}